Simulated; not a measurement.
{"series": "Wet etching by water, helped by H₃PO₄, with 3 further water molecules: SiH–SiH₃, with SiH₃ or OSiH₃ on the centre", "what_changes": "the number of OSiH₃ groups on the centre", "about": "These values are gathered from the members' own records, and the series may have further members that aren't given here. A pair of members is compared in the methods that have both. The methods disagree on it if two put it in opposite orders, each by more than any stated margin, and it's otherwise too close to tell if one is within that margin. Signs are counted likewise. A percentage is null where the mean size is within the margin. Agreement between methods doesn't show that they're right.", "quantities": [{"quantity": "the free-energy barrier at 25 °C, in kJ/mol, as the largest rise from the separate reactants, their complex or an intermediate", "methods_and_checks": ["Each cluster is a free molecule, whose name gives the bond that breaks after a dash, or as atoms 1 and 2 of its SMILES, and one step's rate isn't a film's etch rate. The functionals' values are def2-TZVPD single points by PySCF 2.15.1, in SMD water unless another continuum is named, on B3LYP-D4's structures, which a learned potential proposed, and with B3LYP-D4's vibrations. Any CCSD(T) is Psi4 1.11's DLPNO, with MP2's correction to the basis limit and ωB97M-V's solvation. The separate reactants are the cluster alone, and the etchant with its waters, each at 1 mol/L but for water, which is pure. Every method's barrier is along the path whose top is the lowest found by ωB97M-V, though it may start from a minimum beside that path, and every method's highest free energy is on that same path, which needn't be the lowest by the other methods. These calculations missed their check against measurements. ωB97M-V's barriers are 13 kJ/mol (17%) off on average for molecules in water, and order 49 of 53 clearly different pairs rightly, but its differences are about as far off as the measured ones are large. Against films' etch rates it's 27 kJ/mol (30%) off for Si, Ge and their compounds, and 44 (54%) too low for metals' oxides. It orders only 24 of 35 clear pairs of films rightly, and wrongly makes nitride faster than silica in dilute HF, and Ge slower than Si in H₂O₂.", "Water's own path also runs in such a bath, so a barrier above water's doesn't mean that this etchant slows the step."], "members": [{"member": "SiH(SiH₃)₂–SiH₃", "note": "Associative.", "ωB97M-V": 161.7, "PBE0-D3(BJ)": 161.4, "r²SCAN-D4": 158.9, "LC-ωPBE-D3(BJ)": 171.1, "ωB97M-V in C-PCM": 171.3}, {"member": "SiH(OSiH₃)(SiH₃)–SiH₃", "note": "Associative.", "ωB97M-V": 122.6, "PBE0-D3(BJ)": 122.2, "r²SCAN-D4": 120.4, "LC-ωPBE-D3(BJ)": 134.6, "ωB97M-V in C-PCM": 134.1}, {"member": "SiH(OSiH₃)₂–SiH₃", "note": "Associative.", "ωB97M-V": 106.8, "PBE0-D3(BJ)": 107.2, "r²SCAN-D4": 105.2, "LC-ωPBE-D3(BJ)": 119.3, "ωB97M-V in C-PCM": 118.6}], "agreement": {"margin": 4.0, "all methods": {"on_each_member's_sign": {"agree": 3, "disagree": 0}, "on_each_pair's_order": {"agree": 3, "disagree": 0}}, "PBE0-D3(BJ) against ωB97M-V": {"on_each_member's_sign": {"agree": 3, "disagree": 0}, "on_each_pair's_order": {"agree": 3, "disagree": 0}, "mean_difference": -0.1, "mean_absolute_difference_as_percent_of_the_mean_size": 0.3, "mean_absolute_difference_in_changes_between_members_as_percent_of_their_mean_size": 1.5}, "r²SCAN-D4 against ωB97M-V": {"on_each_member's_sign": {"agree": 3, "disagree": 0}, "on_each_pair's_order": {"agree": 3, "disagree": 0}, "mean_difference": -2.2, "mean_absolute_difference_as_percent_of_the_mean_size": 1.7, "mean_absolute_difference_in_changes_between_members_as_percent_of_their_mean_size": 2.2}, "LC-ωPBE-D3(BJ) against ωB97M-V": {"on_each_member's_sign": {"agree": 3, "disagree": 0}, "on_each_pair's_order": {"agree": 3, "disagree": 0}, "mean_difference": 11.3, "mean_absolute_difference_as_percent_of_the_mean_size": 8.7, "mean_absolute_difference_in_changes_between_members_as_percent_of_their_mean_size": 5.6}, "ωB97M-V in C-PCM against ωB97M-V": {"on_each_member's_sign": {"agree": 3, "disagree": 0}, "on_each_pair's_order": {"agree": 3, "disagree": 0}, "mean_difference": 11.0, "mean_absolute_difference_as_percent_of_the_mean_size": 8.4, "mean_absolute_difference_in_changes_between_members_as_percent_of_their_mean_size": 4.0}}}, {"quantity": "the path's highest free energy above the separate reactants at 25 °C, in kJ/mol", "methods_and_checks": ["Each cluster is a free molecule, whose name gives the bond that breaks after a dash, or as atoms 1 and 2 of its SMILES, and one step's rate isn't a film's etch rate. The functionals' values are def2-TZVPD single points by PySCF 2.15.1, in SMD water unless another continuum is named, on B3LYP-D4's structures, which a learned potential proposed, and with B3LYP-D4's vibrations. Any CCSD(T) is Psi4 1.11's DLPNO, with MP2's correction to the basis limit and ωB97M-V's solvation. The separate reactants are the cluster alone, and the etchant with its waters, each at 1 mol/L but for water, which is pure. Every method's barrier is along the path whose top is the lowest found by ωB97M-V, though it may start from a minimum beside that path, and every method's highest free energy is on that same path, which needn't be the lowest by the other methods. These calculations missed their check against measurements. ωB97M-V's barriers are 13 kJ/mol (17%) off on average for molecules in water, and order 49 of 53 clearly different pairs rightly, but its differences are about as far off as the measured ones are large. Against films' etch rates it's 27 kJ/mol (30%) off for Si, Ge and their compounds, and 44 (54%) too low for metals' oxides. It orders only 24 of 35 clear pairs of films rightly, and wrongly makes nitride faster than silica in dilute HF, and Ge slower than Si in H₂O₂.", "Water's own path also runs in such a bath, so a barrier above water's doesn't mean that this etchant slows the step."], "members": [{"member": "SiH(SiH₃)₂–SiH₃", "ωB97M-V": 161.7, "PBE0-D3(BJ)": 161.4, "r²SCAN-D4": 158.9, "LC-ωPBE-D3(BJ)": 171.1, "ωB97M-V in C-PCM": 171.3}, {"member": "SiH(OSiH₃)(SiH₃)–SiH₃", "ωB97M-V": 122.6, "PBE0-D3(BJ)": 122.2, "r²SCAN-D4": 120.4, "LC-ωPBE-D3(BJ)": 134.6, "ωB97M-V in C-PCM": 134.1}, {"member": "SiH(OSiH₃)₂–SiH₃", "ωB97M-V": 106.8, "PBE0-D3(BJ)": 107.2, "r²SCAN-D4": 105.2, "LC-ωPBE-D3(BJ)": 119.3, "ωB97M-V in C-PCM": 118.6}], "agreement": {"margin": 4.0, "all methods": {"on_each_member's_sign": {"agree": 3, "disagree": 0}, "on_each_pair's_order": {"agree": 3, "disagree": 0}}, "PBE0-D3(BJ) against ωB97M-V": {"on_each_member's_sign": {"agree": 3, "disagree": 0}, "on_each_pair's_order": {"agree": 3, "disagree": 0}, "mean_difference": -0.1, "mean_absolute_difference_as_percent_of_the_mean_size": 0.3, "mean_absolute_difference_in_changes_between_members_as_percent_of_their_mean_size": 1.5}, "r²SCAN-D4 against ωB97M-V": {"on_each_member's_sign": {"agree": 3, "disagree": 0}, "on_each_pair's_order": {"agree": 3, "disagree": 0}, "mean_difference": -2.2, "mean_absolute_difference_as_percent_of_the_mean_size": 1.7, "mean_absolute_difference_in_changes_between_members_as_percent_of_their_mean_size": 2.2}, "LC-ωPBE-D3(BJ) against ωB97M-V": {"on_each_member's_sign": {"agree": 3, "disagree": 0}, "on_each_pair's_order": {"agree": 3, "disagree": 0}, "mean_difference": 11.3, "mean_absolute_difference_as_percent_of_the_mean_size": 8.7, "mean_absolute_difference_in_changes_between_members_as_percent_of_their_mean_size": 5.6}, "ωB97M-V in C-PCM against ωB97M-V": {"on_each_member's_sign": {"agree": 3, "disagree": 0}, "on_each_pair's_order": {"agree": 3, "disagree": 0}, "mean_difference": 11.0, "mean_absolute_difference_as_percent_of_the_mean_size": 8.4, "mean_absolute_difference_in_changes_between_members_as_percent_of_their_mean_size": 4.0}}}]}